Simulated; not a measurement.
{"material": "Fm-3m Mg₂Sn(110) on P2₁/m HfSe₃(001)", "family": "junctions of semiconductors and insulators", "design": {"substrate": "HfSe3", "film": "Mg2Sn", "fit": 1}, "method": "One abrupt interface between two stoichiometric slabs in vacuum, at 0 K, with the film strained to the substrate. Indices are on the axes of each space group's standard setting. Each crystal was relaxed beforehand in r²SCAN+rVV10 in VASP. The learned potential PET-MAD ranked its faces and endings, and with D3 chose the arrangement, and but for magnetic metals and some other magnets set the film's thinning and inner displacements and each slab's far face, which DFT holds as they are. r²SCAN+rVV10 in our DFT code (PAW, 480 eV, dipole correction) relaxed up to 6 Å on each side of the interface, and the same atoms of each slab alone, for up to three pairs of endings. The values are those of the pair with the highest work of separation less the cost of its two cuts, which is the potential's less what the bare slabs gain in DFT. Band edges are those of the unstrained bulk crystals in HSE06, plus any spin–orbit shift from r²SCAN in VASP, lined up by the atoms' potentials in each slab's middle, and followed to the interface along any field there.", "check_against_measurements": {"summary": "The valence offsets were compared with published measurements on 103 pairs, whatever face was measured, and the conduction offsets on 40, many of them derived from measured gaps. They were 0.91 and 0.93 eV off (root mean square). Half of the valence offsets were within 0.38 eV, but 19 missed by over 1 eV, and the worst by 3.9 eV. Sorted afterwards, those with a face that is said to be made neutral by a partly filled plane, or with a warning of a field, did no better than predicting no change, and those with a gap of over 6 eV were about 1.2 eV off. The work and the dipole are unchecked. About a fifth of the library was added after this comparison: most of its magnets, ordered alloys and semimetals, every crystal of over 24 atoms, and those with Pr, Nd or a noble gas.", "properties": {"valence offset": {"bar": "missed, with a mean error in a change of 0.92 eV, against a bar of 0.35 and 1.76 for predicting no change", "least_change_taken_as_resolved": "0.95 eV"}, "conduction offset": {"bar": "missed, with a mean error in a change of 0.70 eV, against a bar of 0.35 and 1.42 for predicting no change", "least_change_taken_as_resolved": "0.95 eV"}}}, "known_limit": "Our DFT code often warns that a k-mesh, which is shifted off Γ, lacks the crystal's symmetry. For 107 bulk crystals with that warning, the HSE06 gaps were within 0.1 eV of VASP's. Its effect on the slabs is untested.", "warnings": ["Nothing tests how far the two crystals would react in time, or whether this interface could be grown. Other faces, endings or oxygen contents can give very different values."], "caution": "Some of these results are doubtful; see the notes after them.", "substrate": {"formula": "HfSe3", "space_group": "P2_1/m", "lattice_lengths_A": [5.377, 3.723, 9.495], "face": "(001)", "cells_in_the_ending": 1, "outer_planes_before_relaxing": "Se₂, Hf at 1.6 Å, Se at 2.6 Å", "on_the_relaxed_bare_face": "each element's outermost atom lies at a depth of 0.0 Å for Se and 1.6 Å for Hf", "hse06_gap_eV": 0.83, "r2scan_rvv10_gap_without_spin_orbit_coupling_eV": 0.45, "spin_orbit_coupling_included": true, "bare_ionisation_energy_eV": 5.62, "bare_electron_affinity_eV": 4.79}, "film": {"formula": "Mg2Sn", "space_group": "Fm-3m", "lattice_lengths_A": [6.737, 6.737, 6.737], "face": "(110)", "cells_in_the_ending": 1, "outer_planes_before_relaxing": "Mg₂Sn, Mg₂Sn at 2.4 Å", "on_the_relaxed_bare_face": "each element's outermost atom lies at a depth of 0.0 Å for Sn and 0.3 Å for Mg", "note": "The lattice lengths are the unstrained crystal's, and the bare levels the strained film's.", "hse06_gap_eV": 0.04, "r2scan_rvv10_gap_without_spin_orbit_coupling_eV": 0.2, "spin_orbit_coupling_included": true, "bare_ionisation_energy_eV": 3.81, "bare_electron_affinity_eV": 3.77}, "fit": "2 cells of Mg₂Sn(110) on 3 of HfSe₃(001), with [001] along [1-10], in 60.1 Å² and 132 atoms; the film is strained by −2.3% and −4.3% in the plane and +1.8% along its normal", "values": {"valence_offset_eV": 0.6, "conduction_offset_eV": -0.19, "work_of_separation_J_per_m2": 0.72, "shortest_distance_across_A": 2.7, "interface_dipole_eV": -1.21, "alignment": "straddling (type I), with the lower conduction edge in Mg₂Sn and the higher valence edge in Mg₂Sn"}, "standard_errors": {"valence_offset_eV": 0.2, "conduction_offset_eV": 0.2, "interface_dipole_eV": 0.2}, "definitions": {"valence_offset_eV": "The film's valence edge less the substrate's.", "conduction_offset_eV": "The film's conduction edge less the substrate's.", "work_of_separation_J_per_m2": "The energy to part the interface into two relaxed slabs, with the film still strained.", "shortest_distance_across_A": "The shortest distance between an atom of the substrate and one of the film.", "interface_dipole_eV": "How far joining raises the film's levels against the substrate's, from where a common vacuum level puts them.", "standard_errors": "Rough allowances for tied endings, a field in a slab, charge in r²SCAN's bands or a semimetal's gap on the k-mesh. They aren't statistical, and leave out the method's own error."}, "search": ["the learned potential PET-MAD, with D3's dispersion, relaxed 32 placings, and has a work of separation of 0.73 J/m² for this one", "HfSe₃ ends, before relaxing and in one cell of its face, in Se₂, Hf at 1.6 Å, Se at 2.6 Å", "Mg₂Sn ends, before relaxing and in one cell of its face, in Mg₂Sn, Mg₂Sn at 2.4 Å"], "other_endings": [], "bonding": "shortest distance across 2.70 Å (Mg–Se, the film's atom first); contacts within 1.17 times their covalent radii and 0.7 Å of both atoms' shortest: Mg–Se 6.7 per nm² at 2.70–2.71 Å, Sn–Se 3.3 per nm² at 2.80 Å", "structure": {"cell_A": [[3.723, 5.377, 0.0], [-7.446, 5.377, 0.0], [0.0, 0.0, 64.0]], "symbols": "Se Se Hf Se Se Hf Se Se Se Se Hf Se Se Hf Se Se Se Se Hf Se Se Hf Se Se Se Se Hf Se Se Hf Se Se Se Se Hf Se Se Hf Se Se Se Se Hf Se Se Hf Se Se Se Se Hf Se Se Hf Se Se Se Se Hf Se Se Hf Se Se Se Se Hf Se Se Hf Se Se Mg Mg Sn Mg Mg Sn Mg Mg Sn Mg Mg Sn Mg Mg Sn Mg Mg Sn Mg Mg Sn Mg Mg Sn Mg Mg Sn Mg Mg Sn Mg Mg Sn Mg Mg Sn Mg Mg Sn Mg Mg Sn Mg Mg Sn Mg Mg Sn Mg Mg Sn Mg Mg Sn Mg Mg Sn Mg Mg Sn", "substrate_atoms": 72, "positions_from_the_learned_potential_A": [[-6.51, 5.16, 7.23], [-2.8, 7.52, 7.25], [-0.93, 6.34, 8.85], [-4.65, 3.65, 9.84], [-2.79, 6.33, 10.82], [-2.79, 9.02, 11.81], [-0.93, 7.83, 13.41], [-4.65, 4.82, 13.44], [-2.79, 6.39, 16.65], [-2.79, 8.75, 16.68], [-0.93, 7.56, 18.28], [-4.65, 4.88, 19.26], [-2.79, 7.56, 20.24], [-6.52, 4.88, 21.22], [-4.65, 3.68, 22.82], [-0.93, 6.05, 22.85], [-2.79, 7.62, 26.06], [-2.79, 9.99, 26.1], [-4.65, 3.42, 27.69], [-0.93, 6.12, 28.7], [-2.8, 8.79, 29.65], [-2.79, 6.11, 30.66], [-4.64, 4.68, 32.26], [-0.94, 7.53, 32.27], [0.93, 5.16, 7.23], [0.92, 2.14, 7.25], [-4.66, 6.34, 8.85], [-4.65, 9.03, 9.84], [-6.52, 6.33, 10.82], [0.93, 3.65, 11.81], [-4.65, 7.83, 13.41], [2.79, 4.82, 13.44], [-6.52, 6.39, 16.65], [0.93, 3.38, 16.68], [-4.65, 7.56, 18.28], [2.79, 4.88, 19.26], [0.93, 2.18, 20.24], [0.93, 4.88, 21.22], [-4.65, 9.06, 22.82], [-4.65, 6.05, 22.85], [0.93, 2.24, 26.06], [0.93, 4.61, 26.1], [-4.65, 8.79, 27.69], [-4.65, 6.09, 28.7], [0.93, 3.42, 29.65], [-6.5, 6.07, 30.67], [2.75, 4.84, 32.28], [-4.66, 7.45, 32.11], [-2.79, 5.16, 7.23], [-2.8, 2.14, 7.25], [-0.93, 0.96, 8.85], [-0.93, 3.65, 9.84], [0.93, 6.33, 10.82], [-2.79, 3.65, 11.81], [-0.93, 2.45, 13.41], [-0.93, 4.82, 13.44], [0.93, 6.39, 16.65], [-2.79, 3.38, 16.68], [-0.93, 2.18, 18.28], [-0.93, 4.88, 19.26], [-2.79, 2.18, 20.24], [-2.79, 4.88, 21.22], [-0.93, 3.68, 22.82], [2.79, 6.05, 22.85], [-2.79, 2.24, 26.06], [-2.79, 4.61, 26.1], [-0.93, 3.42, 27.69], [-0.93, 0.73, 28.72], [-2.78, 3.42, 29.65], [0.92, 6.15, 30.67], [-0.92, 4.77, 32.1], [-0.89, 2.0, 32.28], [-1.89, 3.34, 56.5], [0.03, 6.17, 56.49], [-4.66, 3.41, 56.77], [-1.81, 7.5, 54.25], [-3.78, 4.7, 54.25], [-0.94, 4.76, 54.2], [-1.84, 3.43, 51.78], [-0.03, 6.09, 51.78], [-4.66, 3.41, 51.78], [-1.84, 7.46, 49.36], [-3.76, 4.74, 49.36], [-0.94, 4.76, 49.36], [-1.84, 3.43, 46.93], [-0.03, 6.09, 46.93], [-4.66, 3.41, 46.93], [-1.84, 7.46, 44.51], [-3.76, 4.74, 44.51], [-0.94, 4.76, 44.51], [-1.84, 3.43, 42.08], [-0.03, 6.09, 42.08], [-4.66, 3.41, 42.08], [-1.84, 7.46, 39.65], [-3.76, 4.74, 39.65], [-0.94, 4.76, 39.65], [-1.85, 3.4, 37.27], [-0.03, 6.1, 37.25], [-4.66, 3.41, 37.2], [-1.82, 7.39, 34.8], [-3.77, 4.8, 34.8], [-0.95, 4.74, 34.92], [-5.61, 6.03, 56.5], [-3.7, 8.86, 56.49], [-0.93, 0.72, 56.77], [1.91, 4.81, 54.25], [-0.06, 2.01, 54.25], [-4.66, 7.45, 54.2], [-5.56, 6.12, 51.78], [-3.76, 8.77, 51.78], [-0.94, 0.72, 51.78], [1.88, 4.77, 49.36], [-0.03, 2.05, 49.36], [-4.66, 7.44, 49.36], [-5.56, 6.12, 46.93], [-3.76, 8.77, 46.93], [-0.94, 0.72, 46.93], [1.88, 4.77, 44.51], [-0.03, 2.05, 44.51], [-4.66, 7.44, 44.51], [-5.56, 6.12, 42.08], [-3.76, 8.77, 42.08], [-0.94, 0.72, 42.08], [1.88, 4.77, 39.65], [-0.03, 2.05, 39.65], [-4.66, 7.44, 39.65], [-5.56, 6.1, 37.25], [-3.74, 8.79, 37.27], [-0.94, 0.72, 37.21], [1.88, 4.71, 34.84], [-0.02, 2.1, 34.83], [-4.64, 7.46, 34.92]], "relaxed_positions_A": [[-6.51, 5.16, 7.23], [-2.8, 7.52, 7.25], [-0.93, 6.34, 8.85], [-4.65, 3.65, 9.84], [-2.79, 6.33, 10.82], [-2.79, 9.02, 11.81], [-0.93, 7.83, 13.41], [-4.65, 4.82, 13.44], [-2.79, 6.39, 16.65], [-2.79, 8.75, 16.68], [-0.93, 7.56, 18.28], [-4.65, 4.88, 19.26], [-2.79, 7.56, 20.24], [-6.52, 4.88, 21.22], [-4.65, 3.68, 22.82], [-0.93, 6.05, 22.85], [-2.79, 7.62, 26.06], [-2.79, 9.99, 26.1], [-4.65, 3.42, 27.69], [-0.94, 6.12, 28.7], [-2.8, 8.79, 29.66], [-2.79, 6.1, 30.7], [-4.65, 4.65, 32.25], [-0.93, 7.56, 32.25], [0.93, 5.16, 7.23], [0.92, 2.14, 7.25], [-4.66, 6.34, 8.85], [-4.65, 9.03, 9.84], [-6.52, 6.33, 10.82], [0.93, 3.65, 11.81], [-4.65, 7.83, 13.41], [2.79, 4.82, 13.44], [-6.52, 6.39, 16.65], [0.93, 3.38, 16.68], [-4.65, 7.56, 18.28], [2.79, 4.88, 19.26], [0.93, 2.18, 20.24], [0.93, 4.88, 21.22], [-4.65, 9.06, 22.82], [-4.65, 6.05, 22.85], [0.93, 2.24, 26.06], [0.93, 4.61, 26.1], [-4.65, 8.79, 27.69], [-4.65, 6.09, 28.7], [0.93, 3.41, 29.65], [-6.49, 6.06, 30.66], [2.76, 4.87, 32.27], [-4.66, 7.45, 32.1], [-2.79, 5.16, 7.23], [-2.8, 2.14, 7.25], [-0.93, 0.96, 8.85], [-0.93, 3.65, 9.84], [0.93, 6.33, 10.82], [-2.79, 3.65, 11.81], [-0.93, 2.45, 13.41], [-0.93, 4.82, 13.44], [0.93, 6.39, 16.65], [-2.79, 3.38, 16.68], [-0.93, 2.18, 18.28], [-0.93, 4.88, 19.26], [-2.79, 2.18, 20.24], [-2.79, 4.88, 21.22], [-0.93, 3.68, 22.82], [2.79, 6.05, 22.85], [-2.79, 2.24, 26.06], [-2.79, 4.61, 26.1], [-0.93, 3.42, 27.69], [-0.93, 0.73, 28.73], [-2.79, 3.42, 29.66], [0.9, 6.15, 30.66], [-0.93, 4.76, 32.09], [-0.9, 1.96, 32.27], [-1.88, 3.34, 56.52], [0.03, 6.17, 56.5], [-4.65, 3.41, 56.78], [-1.81, 7.5, 54.26], [-3.78, 4.7, 54.27], [-0.93, 4.76, 54.21], [-1.84, 3.43, 51.8], [-0.03, 6.09, 51.79], [-4.65, 3.41, 51.79], [-1.84, 7.46, 49.37], [-3.75, 4.74, 49.37], [-0.93, 4.76, 49.37], [-1.84, 3.43, 46.94], [-0.03, 6.09, 46.94], [-4.65, 3.41, 46.94], [-1.84, 7.46, 44.52], [-3.75, 4.74, 44.52], [-0.93, 4.76, 44.52], [-1.84, 3.43, 42.09], [-0.03, 6.09, 42.09], [-4.65, 3.41, 42.09], [-1.84, 7.46, 39.67], [-3.75, 4.74, 39.67], [-0.93, 4.76, 39.67], [-1.86, 3.4, 37.27], [-0.02, 6.12, 37.26], [-4.66, 3.41, 37.21], [-1.83, 7.41, 34.81], [-3.76, 4.79, 34.81], [-0.94, 4.76, 34.9], [-5.6, 6.03, 56.52], [-3.69, 8.86, 56.5], [-0.93, 0.72, 56.78], [1.91, 4.81, 54.26], [-0.05, 2.01, 54.27], [-4.66, 7.45, 54.21], [-5.56, 6.12, 51.8], [-3.75, 8.77, 51.79], [-0.93, 0.72, 51.79], [1.89, 4.77, 49.37], [-0.03, 2.05, 49.37], [-4.65, 7.45, 49.37], [-5.56, 6.12, 46.94], [-3.75, 8.77, 46.94], [-0.93, 0.72, 46.94], [1.89, 4.77, 44.52], [-0.03, 2.05, 44.52], [-4.65, 7.45, 44.52], [-5.56, 6.12, 42.09], [-3.75, 8.77, 42.09], [-0.93, 0.72, 42.09], [1.89, 4.77, 39.67], [-0.03, 2.05, 39.67], [-4.65, 7.45, 39.67], [-5.56, 6.08, 37.26], [-3.73, 8.8, 37.27], [-0.93, 0.72, 37.21], [1.88, 4.72, 34.83], [-0.03, 2.11, 34.83], [-4.65, 7.45, 34.9]], "largest_force_eV_per_A": 0.07}, "notes_on_the_results": {"warnings": ["r²SCAN all but closes Mg₂Sn's gap, so its edges are less sure.", "In r²SCAN's narrower gaps the two crystals' bands overlap, so charge that passes between them may make the offsets too small."]}, "run_times": ["structure search with the learned potential PET-MAD and D3 (132 atoms): 171 s on 16 vCPUs (AMD EPYC).", "r²SCAN+rVV10 potentials and edges of a bulk crystal in our DFT code, 2 runs (3 to 8 atoms): 4 to 6 s each on 16 vCPUs (AMD EPYC).", "HSE06 band edges of a bulk crystal in our DFT code, 2 runs (3 to 8 atoms): 6 to 15 s each on 16 vCPUs (AMD EPYC).", "r²SCAN+rVV10 relaxation of a slab in our DFT code, 3 runs (60 to 132 atoms): 81 to 938 s each on 16 vCPUs (AMD EPYC).", "r²SCAN+rVV10 single point of a slab in our DFT code, 3 runs (60 to 132 atoms): 36 to 237 s each on 16 vCPUs (AMD EPYC, Intel Xeon)."]}